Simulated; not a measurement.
{"property": "cleavage with guests", "host": "TaN", "host_structure": "WC-type", "plane": "(1 0 -1 0)", "guest": "Nb on Ta sites", "coverage": "2.95 per nm², which is 1 in 4 of the plane's own cells", "series": ["The cleavage of WC-type TaN on (1 0 -1 0), with guests on Ta sites, 1 in 4 cells", "The cleavage of WC-type TaN on (1 0 -1 0), with Nb on Ta sites"], "definition": "The guests lie in an ordered sheet at the cut. The work of separation is the energy to part the crystal at a cut, per unit area, and so is the sum of the two new faces' energies. The rigid one moves the two sides apart with no atom relaxed, and the traction is its slope with the opening. The relaxed work's change for each guest is the guest's energy on the new face less that in the crystal, which is the segregation energy in Rice and Wang's theory of embrittlement. A negative one weakens the crystal. The number of guests is fixed, as in a fast fracture, and every cell is neutral. The relaxed work takes them from their lowest form in the crystal to their lowest on a face, and the rigid one parts the crystal as it has relaxed around them. The rigid values are those of one cut. The cut one layer further along, or one that leaves the guests on the other half, can be weaker. Other defects of the same atoms in the crystal, such as an interstitial guest beside a vacancy, weren't searched, and may be lower. The z axis is the plane's normal, so a slab's upper face is (1 0 -1 0).", "method": "r²SCAN in VASP 6.6.1 (a patched build), on 40 sites that are 12.7 Å thick, in a cell of 5.87 × 6.47 Å at 63°, with about 12.5 Å of vacuum once they're apart. The learned potential PET-MAD ranked the plane's cuts, of which r²SCAN's lowest was taken, and searched the clean faces for a reconstruction in this cell. It then relaxed the guest from the faces' outermost Ta sites, and from each sort of Ta site in the crystal, in 35 relaxations. r²SCAN relaxed the lowest forms, and every value and structure here is DFT's. In the crystal the plane's lattice and the cell's lean were held, and its height relaxed on the coarser mesh, so the traction at no opening isn't quite zero. Moments were tried with the guest in the crystal and on a face. In the guest's relaxations, the host's own atoms were given moments only on a face whose clean form has some. Proposed forms in which a layer peels off were left out, since in a metastable crystal they begin another phase. So were clean faces on which the search's heat or hard shakes had put an atom on another element's site, or sunk one metal below another, which takes diffusion. The slab's middle, with 8 of its atoms, was held as in the crystal. The rest was relaxed on 16 k-points, and the energy is on 48 k-points, with Methfessel–Paxton smearing of 0.2 eV and, where its faces differ, a dipole correction. A relaxation had that only if the slab has a gap and its two vacuum levels differ by over 1 eV. The closed cell has the same points in the plane, and its cut was opened by lengthening its third vector, with fewer points along that as it opens, which can move the curve's tail by up to 3% of the work. All values are from plane waves to 600 eV and the PAW datasets Ta_sv_GW, N_GW_new and Nb_sv_GW. Stresses were corrected for the basis's Pulay stress. Moments, parallel on each face, were tried on any d elements among the atoms that lose bonds, and then also on any C or N that loses about three or more. A magnetic state is given if it's over 4 meV lower, so where moments are just setting in, a traction can be too high by a few per cent of the peak. PBEsol, RPBE and r²SCAN+rVV10 repeated the key energies, and the traction at r²SCAN's peak, as single points on its structures, strained to their own lattices, but for r²SCAN+rVV10, which is on r²SCAN's. The other functionals had the starting moments of r²SCAN's magnetic states, and tried no others. Bader's charges are from critic2. Neighbours are listed out to 2.72 Å, or to 1.22 times the nearest one's distance if that is more, and gaps are those on the k-mesh. There is no spin–orbit coupling, zero-point motion or temperature.", "known_errors": "Values of this sort haven't been checked against measurements. In a few tests, a finer k-mesh, a thicker slab or single points in a second code, our DFT code, moved a guest's change in the relaxed work by about 0.01 eV, or under 1% of its cell's work. A harder search of 9 random cases moved none by over 0.01 eV. Those forms are included, but a face, or a guest on a site, may have a lower one too. The changes in the rigid work and the traction depend far more on the guest's form, and on how it lies to the cut: with N in AlN, two equally low forms give the first as 0.0 and −1.0 eV. ", "doubts": ["Some of these results are doubtful; see the notes after them."], "change_in_the_relaxed_work_eV_per_guest": {"r2SCAN": 0.09, "PBEsol": 0.08, "RPBE": 0.1, "r2SCAN+rVV10": 0.08}, "agreement_on_that_change": "The methods agree on the sign. They span 0.02 eV, or 23% of their mean size.", "change_in_the_relaxed_work_percent": {"r2SCAN": 1.0, "PBEsol": 1.0, "RPBE": 1.6, "r2SCAN+rVV10": 0.7}, "change_in_the_rigid_work_eV_per_guest": {"r2SCAN": null, "PBEsol": -0.33, "RPBE": -0.38, "r2SCAN+rVV10": null}, "change_in_the_peak_traction_percent": {"r2SCAN": -3.6, "PBEsol": -3.2, "RPBE": -3.6, "r2SCAN+rVV10": -3.5}, "agreement_on_the_traction's_change": "The methods agree on the sign. They span 0.4 percentage points, or 12% of their mean size.", "relaxed_work_of_separation_J_per_m2": {"with_guests": {"r2SCAN": 4.21, "PBEsol": 4.24, "RPBE": 2.96, "r2SCAN+rVV10": 4.97}, "clean": {"r2SCAN": 4.17, "PBEsol": 4.2, "RPBE": 2.92, "r2SCAN+rVV10": 4.94}}, "peak_traction_GPa": {"with_guests": {"r2SCAN": 60.6, "PBEsol": 60.9, "RPBE": 53.3, "r2SCAN+rVV10": 62.7}, "clean": {"r2SCAN": 62.9, "PBEsol": 63.0, "RPBE": 55.3, "r2SCAN+rVV10": 65.0}}, "cut": {"bonds_broken_in_the_cell": "8 Ta–N of 2.23 Å", "outermost_atoms": "4 N on the upper face and 4 Ta on the lower", "gap_between_its_atomic_planes_ang": 1.7}, "perfect_crystal_r2SCAN": {"space_group": "P-6m2 (187)", "conventional_cell_to_which_the_indices_refer": {"a_ang": 2.936, "c_ang": 2.885, "gamma": 120.0}, "atoms": [{"element": "Ta", "neighbours_ang": "6 N at 2.226", "bader_charge_e": 1.64}, {"element": "N", "neighbours_ang": "6 Ta at 2.226", "bader_charge_e": -1.64}]}, "guest_in_the_crystal_r2SCAN": {"distance_from_the_cut's_middle_ang": 0.85, "neighbours_ang": "6 N at 2.239", "bader_charge_e": 1.51, "expansion_along_the_normal_ang": 0.0, "starts_on_the_coarser_mesh": [{"start": "one of the search's", "ended": "as the one given"}], "structure": {"cell_ang": [[0.0, -5.872, 0.0], [5.769, -2.936, 0.0], [0.0, -1.468, 12.717]], "atoms_ang": ["N -1.448 0.011 1.702", "Ta 0.000 -2.939 3.389", "N -1.441 -1.468 4.238", "Ta 0.000 -4.404 5.935", "N -1.442 -2.936 6.782", "Ta 0.000 -5.872 8.478", "N -1.442 -4.404 9.325", "Ta 0.000 -7.342 11.021", "N -1.441 -5.872 11.871", "Ta 2.880 -1.468 0.848", "N 1.448 0.011 1.702", "Ta 2.885 -2.936 3.393", "N 1.441 -1.468 4.238", "Ta 2.885 -4.404 5.935", "N 1.442 -2.936 6.782", "Ta 2.885 -5.872 8.477", "N 1.442 -4.404 9.325", "Ta 2.885 -7.340 11.020", "N 1.441 -5.872 11.871", "Ta 5.769 -1.468 0.855", "N 4.321 -0.011 1.702", "Ta 5.769 -2.933 3.389", "N 4.328 -1.468 4.241", "Ta 5.769 -4.404 5.934", "N 4.327 -2.936 6.782", "Ta 5.769 -5.872 8.477", "N 4.327 -4.403 9.325", "Ta 5.769 -7.338 11.021", "N 4.322 -5.872 11.856", "Ta 8.658 -1.468 0.848", "N 7.217 -0.011 1.702", "Ta 8.654 -2.936 3.393", "N 7.211 -1.468 4.241", "Ta 8.654 -4.404 5.935", "N 7.211 -2.936 6.782", "Ta 8.654 -5.872 8.477", "N 7.211 -4.403 9.325", "Ta 8.654 -7.340 11.020", "N 7.216 -5.872 11.856", "Nb 0.000 -1.468 0.848"]}}, "guest_on_a_face_r2SCAN": {"face": "lower", "height_over_the_host's_outermost_atom_ang": -0.46, "neighbours_ang": "4 N at 2.124", "bader_charge_e": 1.54, "work_function_eV": {"upper_face": 5.46, "lower_face": 3.88}, "starts_on_the_coarser_mesh": [{"start": "one of the search's", "ended": "as the one given"}, {"start": "one of the search's", "energy_eV": 0.02, "face": "upper", "height_over_the_host's_outermost_atom_ang": -0.59, "neighbours_ang": "4 N at 2.155, 2 N at 2.292"}], "structure": {"cell_ang": [[0.0, -5.872, 0.0], [5.769, -2.936, 0.0], [0.0, 0.0, 23.5]], "atoms_ang": ["N -0.008 0.012 5.967", "Ta 0.000 -2.938 8.776", "N -1.440 -1.469 9.650", "Ta 0.001 -4.405 11.335", "N -1.441 -2.937 12.183", "Ta 0.001 -5.872 13.887", "N -1.441 -4.405 14.724", "Ta 0.001 -7.340 16.484", "N -1.441 -5.872 17.083", "Ta 4.317 -1.469 6.437", "N 2.895 0.012 5.967", "Ta 2.886 -2.938 8.776", "N 1.443 -1.469 9.642", "Ta 2.885 -4.405 11.335", "N 1.443 -2.937 12.183", "Ta 2.885 -5.872 13.887", "N 1.443 -4.405 14.724", "Ta 2.885 -7.340 16.484", "N 1.443 -5.873 17.083", "Ta 7.212 -1.469 6.431", "N 5.761 -0.014 5.967", "Ta 5.769 -2.935 8.776", "N 4.326 -1.469 9.650", "Ta 5.770 -4.405 11.335", "N 4.328 -2.937 12.183", "Ta 5.770 -5.873 13.887", "N 4.328 -4.405 14.724", "Ta 5.770 -7.340 16.484", "N 4.328 -5.872 17.083", "Ta 10.108 -1.469 6.437", "N 8.664 -0.014 5.967", "Ta 8.655 -2.935 8.776", "N 7.212 -1.469 9.649", "Ta 8.655 -4.405 11.335", "N 7.212 -2.937 12.183", "Ta 8.655 -5.873 13.887", "N 7.212 -4.405 14.724", "Ta 8.655 -7.340 16.484", "N 7.212 -5.872 17.083", "Nb 1.443 -1.469 6.426"]}}, "clean_slab_r2SCAN": {"work_function_eV": {"upper_face": 5.45, "lower_face": 3.86}, "largest_move_from_the_crystal's_sites_ang": 1.84}, "rigid_opening_with_guests_r2SCAN": {"columns": ["opening_ang", "energy_J_per_m2", "traction_GPa", "largest_moment_muB"], "rows": ["0 | 0.0 | 0.04 | –", "0.25 | 0.704 | 48.4 | –", "0.45 | 1.818 | 60.1 | –", "0.51 | 2.182 | 60.6 | –", "0.65 | 3.022 | 58.7 | –", "0.9 | 4.374 | 48.3 | –", "1.4 | 5.915 | 12.8 | 0.7", "2.2 | 6.49 | 4.08 | 0.78", "apart | 6.583 | – | 0.78"]}, "rigid_opening_clean_r2SCAN": {"columns": ["opening_ang", "energy_J_per_m2", "traction_GPa", "largest_moment_muB"], "rows": ["0 | 0.0 | 0.01 | –", "0.25 | 0.727 | 50.0 | –", "0.45 | 1.879 | 62.3 | –", "0.51 | 2.256 | 62.9 | –", "0.65 | 3.128 | 60.9 | –", "0.9 | 4.535 | 50.7 | –", "1.4 | 6.119 | 12.6 | 0.72", "2.2 | 6.695 | 3.99 | 0.78", "apart | 6.938 | – | 0.2"]}, "notes_on_the_results": {"doubts": ["From either of two starts, a single point for PBEsol's value kept under half the moments of the state that it repeats, so it may be another magnetic state's.", "From either of two starts, a single point for RPBE's value kept under half the moments of the state that it repeats, so it may be another magnetic state's.", "r²SCAN gave the host's atoms at the faces moments of up to 0.2 μB, though the crystal isn't a magnet. It tends to overstate metals' magnetism.", "Even in the plane's own cell, the clean faces are a reconstruction that the search found, and which may need heat to form. Relaxed as they were cut, their work without spin is 1.98 J/m², or 48%, higher.", "In r²SCAN, with or without rVV10, the rigid cut's Ta face has several magnetic orders, and the cuts with and without the guest needn't be in the same one, so those two changes in the rigid work aren't given."]}, "run_times": ["r²SCAN relaxation of the crystal, in VASP (2 atoms): 229 s on 16 vCPUs (AMD EPYC).", "a search of cuts and their faces on the learned potential PET-MAD (10 atoms): 109 s on 16 vCPUs (AMD EPYC).", "r²SCAN relaxation of a slab, in VASP, 2 runs (10 atoms): 263 to 290 s each on 16 vCPUs (AMD EPYC).", "r²SCAN trial of moments, in VASP (10 atoms): 219 s on 16 vCPUs (AMD EPYC).", "r²SCAN relaxation of a slab, from a shake, in VASP (10 atoms): 478 s on 16 vCPUs (AMD EPYC).", "a search of faces in a wider cell on the learned potential PET-MAD (40 atoms): 562 s on 16 vCPUs (AMD EPYC).", "r²SCAN relaxation of a slab, in VASP, 3 runs (40 atoms): 622 to 1,699 s each on 32 vCPUs (AMD EPYC).", "r²SCAN trial of moments, in VASP, 5 runs (40 atoms): 857 to 1,871 s each on 32 vCPUs (AMD EPYC, Intel Xeon).", "r²SCAN relaxation of a slab, from a shake, in VASP (40 atoms): 2,639 s on 32 vCPUs (AMD EPYC).", "a search of a guest's sites on the learned potential PET-MAD (40 atoms): 53 s on 16 vCPUs (Intel Xeon).", "r²SCAN single point of the closed cell, in VASP, 3 runs (40 atoms): 424 to 1,309 s each on 32 vCPUs (AMD EPYC).", "r²SCAN single point of a slab, in VASP, 4 runs (40 atoms): 1,896 to 16,900 s each on 32 vCPUs (AMD EPYC).", "r²SCAN single point of a partly opened cut, in VASP, 14 runs (40 atoms): 965 to 4,667 s each on 32 vCPUs (AMD EPYC, Intel Xeon).", "PBEsol relaxation of the crystal, in VASP (2 atoms): 56 s on 16 vCPUs (AMD EPYC).", "PBEsol single point of the closed cell, in VASP, 2 runs (40 atoms): 650 to 699 s each on 32 vCPUs (AMD EPYC).", "PBEsol single point of a slab, in VASP, 6 runs (40 atoms): 795 to 3,185 s each on 32 vCPUs (AMD EPYC, Intel Xeon).", "PBEsol single point of a partly opened cut, in VASP, 2 runs (40 atoms): 984 to 1,235 s each on 32 vCPUs (AMD EPYC).", "RPBE relaxation of the crystal, in VASP (2 atoms): 53 s on 16 vCPUs (AMD EPYC).", "RPBE single point of the closed cell, in VASP, 2 runs (40 atoms): 600 to 761 s each on 32 vCPUs (AMD EPYC).", "RPBE single point of a slab, in VASP, 6 runs (40 atoms): 942 to 4,256 s each on 32 vCPUs (AMD EPYC, Intel Xeon).", "RPBE single point of a partly opened cut, in VASP, 2 runs (40 atoms): 906 to 1,201 s each on 32 vCPUs (AMD EPYC, Intel Xeon).", "r²SCAN+rVV10 single point of the closed cell, in VASP, 2 runs (40 atoms): 1,016 to 1,363 s each on 32 vCPUs (AMD EPYC).", "r²SCAN+rVV10 single point of a slab, in VASP, 4 runs (40 atoms): 2,311 to 16,212 s each on 32 vCPUs (AMD EPYC, Intel Xeon).", "r²SCAN+rVV10 single point of a partly opened cut, in VASP, 2 runs (40 atoms): 1,014 to 1,607 s each on 32 vCPUs (AMD EPYC, Intel Xeon).", "r²SCAN relaxation of the crystal with its guest, in VASP, 2 runs (40 atoms): 596 to 1,035 s each on 32 vCPUs (AMD EPYC, Intel Xeon)."]}